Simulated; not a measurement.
{"formula": "Y3Mg3PdGe2", "space_group": "P-62m", "property": "orbital make-up of the electronic states", "method": {"name": "r²SCAN, with Löwdin's projections of the states", "program": "our DFT code", "known_error": "In our tests on 61 crystals, our DFT code and VASP agreed within 0.05 eV on a centre and 1 point on a share nine times in ten, but another choice of orbitals often changes a share by 10 to 60% of itself, and typically moves a centre by 0.1 eV, or by 0.3 for an early metal's d and 0.7 for a metal's p."}, "notes": ["Our DFT code projects the states on free atoms' orbitals, made orthogonal by Löwdin's method, and our own script averages over energy, so counts and shares are approximate.", "A shell's centre is the mean energy of the middle 80% of its filled states, over all its element's atoms, and its marks are the means around their 10% and 90% points. Its count includes its share of the bonds, so a formally empty shell has one too.", "Energies are from the Fermi level, and states are counted down to −12 eV, or −17 for Y 4d, Ge 4s and Ge 4p. A shell may have gaps between its marks, so its centre is a mean and needn't be a level. Weight in a distant band can pull a mark far out, and the centre too.", "Densities of states are of both spins, and are converged to about 5%, except beside narrow peaks and in dips. Those at the Fermi level are averaged over about 0.1 eV, so beside a steep edge they take in its tail.", "The rest of the states lies in shells that aren't named, such as most elements' outer s, or in no orbital, as between the atoms. Most metals' empty p shells aren't projected on, so their neighbours' counts and shares take in part of that weight.", "The d shell of Y is wide enough to take in part of the neighbours' states, so its weight in the filled states and at the Fermi level can be too high."], "values": {"filled_shells": {"Y 4d": {"electrons_per_atom": 2.2, "centre_eV": -1.96, "lower_mark_eV": -5.8, "upper_mark_eV": -0.4}, "Pd 4d": {"electrons_per_atom": 9.5, "centre_eV": -3.22, "lower_mark_eV": -3.8, "upper_mark_eV": -2.6}, "Ge 4s": {"electrons_per_atom": 1.4, "centre_eV": -8.59, "lower_mark_eV": -9.2, "upper_mark_eV": -6.3}, "Ge 4p": {"electrons_per_atom": 3.6, "centre_eV": -2.28, "lower_mark_eV": -4.0, "upper_mark_eV": -1.0}}, "states_at_the_fermi_level_per_eV_per_atom": 0.28, "mean_states_per_eV_per_atom_in_ranges_from_the_fermi_level": {"−1.5 to 0 eV": 0.48, "−0.3 to 0 eV": 0.38, "0 to 0.3 eV": 0.3, "0 to 1.5 eV": 0.46}, "shares_at_the_fermi_level_percent": {"Y 4d": 54, "Ge 4p": 13, "Pd 4d": 2, "the rest": 30}, "states_at_the_fermi_level_per_eV_per_atom_of_its_element": {"Y 4d": 0.45, "Pd 4d": 0.063, "Ge 4s": 0.003, "Ge 4p": 0.16}}, "structure": {"cell": {"a": 7.285, "c": 4.258}, "sites": [["Y", "3f", 0.4168, 0, 0], ["Mg", "3g", 0.7596, 0, 0.5], ["Pd", "1a", 0, 0, 0], ["Ge", "2d", "1/3", "2/3", 0.5]], "relaxed_in": "r²SCAN", "starting_structure": "a guess, made by putting other elements into another crystal's structure, and relaxing or resizing it with learned potentials"}, "ground_state": {"method": "r²SCAN", "program": "our DFT code", "energy_above_hull_meV_per_atom": 0, "magnetic_order": "none"}, "notes_on_the_results": {"notes": ["Within 1.5 eV of the Fermi level the density of states, per eV and atom and averaged over about 0.1 eV, is highest (0.92) at the upper end of that range. Within 1.5 eV of the Fermi level it is lowest (0.18) at +0.40 eV."]}, "run_times": {"this_property": ["Our DFT code, r²SCAN single point with density of states (9 atoms, 288 k-points, 1,936-point k-mesh for the density of states): 20 s on 16 vCPUs (AMD EPYC)."]}}